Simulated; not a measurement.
{"formula": "Ta9O21(AsO4)", "space_group": "I-4", "property": "Bader charges", "method": {"name": "r²SCAN, with Bader's analysis of the density", "program": "our DFT code", "known_error": "In our tests on over 100 crystals, our DFT code's and VASP's mean charges of an element differed by 0.01 e in the median, and by about 0.3 e at most, in perchlorates, where our DFT code's match a calculation with all the electrons."}, "notes": ["Sites are numbered by element in the order of the structure's list, and are given only where an element's atoms differ by 0.05 e or more.", "A Bader charge is not an oxidation state: in a salt it's usually smaller, and in an alloy it also counts how the atoms share the space.", "Our own script averages the atoms' charges, and gives any maximum of the density on a bond between two like atoms of a non-metal or metalloid to those atoms.", "The values leave out spin–orbit coupling.", "The remaining notes are on the crystal's structure and ground state.", "In a wide-gap oxide of Ti, V, Nb, Ta, Mo or W, the gap in r²SCAN is typically 0 to 15% below the measured edge of absorption, by our tests."], "values": {"mean_charges_e": {"Ta": 3.06, "As": 2.92, "O": -1.22}, "charges_of_unlike_sites_e": {"Ta1": 3.13, "Ta2": 3.06, "Ta3": 3.05, "O1": -1.19, "O2": -1.17, "O3": -1.17, "O4": -1.23, "O5": -1.28, "O6": -1.28, "O7": -1.19}, "mean_basin_volumes_Å3": {"Ta": 9.3, "As": 7.3, "O": 14.8}}, "structure": {"cell": {"a": 15.696, "c": 3.829}, "sites": [["Ta", "2a", 0, 0, 0], ["Ta", "8g", 0.1043, 0.22, 0.9957], ["Ta", "8g", 0.1174, 0.6752, 0.9991], ["As", "2c", 0, 0.5, 0.25], ["O", "2b", 0, 0, 0.5], ["O", "8g", 0.0106, 0.7205, 0.9954], ["O", "8g", 0.052, 0.1159, 0.9986], ["O", "8g", 0.0536, 0.427, 0.4857], ["O", "8g", 0.1133, 0.2524, 0.4947], ["O", "8g", 0.1468, 0.6579, 0.5061], ["O", "8g", 0.1758, 0.7825, 0.0113]], "relaxed_in": "r²SCAN", "starting_structure": "a guess, made by putting other elements into another crystal's structure, and relaxing or resizing it with learned potentials"}, "ground_state": {"method": "r²SCAN", "program": "our DFT code", "energy_above_hull_meV_per_atom": 0, "magnetic_order": "none"}, "notes_on_the_results": {"notes": ["The basins leave out 2% of the cell, where the density is under 0.001 electrons per bohr³."]}, "run_times": {"this_property": ["Our DFT code, r²SCAN single point with Bader charges (35 atoms, 80 k-points): 28 s on 16 vCPUs (AMD EPYC)."]}}